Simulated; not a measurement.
{"series": "Paramagnetic pairs with Li on a site of Al in wurtzite AlN, at the charge -2", "what_changes": "its partner (a small v is a vacancy)", "about": "These values are gathered from the members' own records, and the series may have further members that aren't given here. A pair of members is compared in the methods that have both. The methods disagree on it if two put it in opposite orders, each by more than any stated margin, and it's otherwise too close to tell if one is within that margin. Signs are counted likewise. A percentage is null where the mean size is within the margin. Agreement between methods doesn't show that they're right.", "quantities": [{"quantity": "the principal hyperfine coupling of ²⁷Al, for the shell and along the axis where it's largest in HSE06, in MHz", "methods_and_checks": ["These are calculated by DFT in VASP, in HSE06, a dielectric-dependent PBE0, r²SCAN and PBEsol, all at HSE06's static structure, with no spin–orbit coupling. Even in the hybrids, a small isotropic part can be off by tens of per cent or more for that reason, as each record's tests on radicals show. Each cell has one k-point. For the same spin density a coupling goes as 1/S. Against measured couplings, HSE06's median error in size was 7% for nuclei other than transition-metal guests' own, which passed our check, and 39% for those, which missed it: d³ and d⁵ ions were too small, and the d⁷ and d⁸ ions of Co, Ni and Cu too large."], "members": [{"member": "C_N, S = 1/2", "HSE06": -35.3, "DD-PBE0": -35.0, "r²SCAN": -38.5, "PBEsol": -29.8}, {"member": "Ca_Al, S = 1/2", "HSE06": -31.5, "DD-PBE0": -31.2, "r²SCAN": -31.3, "PBEsol": -23.5}, {"member": "Ti_Al, S = 1/2", "note": "the PAW file's error in its metal's a is large", "HSE06": 14.0, "DD-PBE0": 14.2, "r²SCAN": 15.0, "PBEsol": 17.1}, {"member": "v_N, S = 1/2", "HSE06": 513.0, "DD-PBE0": 512.0, "r²SCAN": 536.0, "PBEsol": 457.0}], "agreement": {"margin": 1.0, "all methods": {"on_each_member's_sign": {"agree": 4, "disagree": 0}, "on_each_pair's_order": {"agree": 6, "disagree": 0}}, "DD-PBE0 against HSE06": {"on_each_member's_sign": {"agree": 4, "disagree": 0}, "on_each_pair's_order": {"agree": 6, "disagree": 0}, "mean_difference": -0.05, "mean_absolute_difference_as_percent_of_the_mean_size": 0.3, "mean_absolute_difference_in_changes_between_members_as_percent_of_their_mean_size": 0.2}, "r²SCAN against HSE06": {"on_each_member's_sign": {"agree": 4, "disagree": 0}, "on_each_pair's_order": {"agree": 6, "disagree": 0}, "mean_difference": 5.25, "mean_absolute_difference_as_percent_of_the_mean_size": 4.6, "mean_absolute_difference_in_changes_between_members_as_percent_of_their_mean_size": 4.7}, "PBEsol against HSE06": {"on_each_member's_sign": {"agree": 4, "disagree": 0}, "on_each_pair's_order": {"agree": 6, "disagree": 0}, "mean_difference": -9.85, "mean_absolute_difference_as_percent_of_the_mean_size": 12.2, "mean_absolute_difference_in_changes_between_members_as_percent_of_their_mean_size": 11.5}}}, {"quantity": "the principal hyperfine coupling of ¹⁴N, for the shell and along the axis where it's largest in HSE06, in MHz", "methods_and_checks": ["These are calculated by DFT in VASP, in HSE06, a dielectric-dependent PBE0, r²SCAN and PBEsol, all at HSE06's static structure, with no spin–orbit coupling. Even in the hybrids, a small isotropic part can be off by tens of per cent or more for that reason, as each record's tests on radicals show. Each cell has one k-point. For the same spin density a coupling goes as 1/S. Against measured couplings, HSE06's median error in size was 7% for nuclei other than transition-metal guests' own, which passed our check, and 39% for those, which missed it: d³ and d⁵ ions were too small, and the d⁷ and d⁸ ions of Co, Ni and Cu too large."], "members": [{"member": "C_N, S = 1/2", "HSE06": 11.8, "DD-PBE0": 11.7, "r²SCAN": 13.0, "PBEsol": 11.1}, {"member": "Ca_Al, S = 1/2", "HSE06": 96.1, "DD-PBE0": 95.5, "r²SCAN": 115.0, "PBEsol": 74.3}, {"member": "Ti_Al, S = 1/2", "note": "the PAW file's error in its metal's a is large", "HSE06": -5.29, "DD-PBE0": -5.24, "r²SCAN": -5.98, "PBEsol": -4.55}, {"member": "v_N, S = 1/2", "HSE06": 28.7, "DD-PBE0": 28.7, "r²SCAN": 30.7, "PBEsol": 25.8}], "agreement": {"margin": 1.0, "all methods": {"on_each_member's_sign": {"agree": 4, "disagree": 0}, "on_each_pair's_order": {"agree": 6, "disagree": 0}}, "DD-PBE0 against HSE06": {"on_each_member's_sign": {"agree": 4, "disagree": 0}, "on_each_pair's_order": {"agree": 6, "disagree": 0}, "mean_difference": -0.162, "mean_absolute_difference_as_percent_of_the_mean_size": 0.5, "mean_absolute_difference_in_changes_between_members_as_percent_of_their_mean_size": 0.6}, "r²SCAN against HSE06": {"on_each_member's_sign": {"agree": 4, "disagree": 0}, "on_each_pair's_order": {"agree": 6, "disagree": 0}, "mean_difference": 5.35, "mean_absolute_difference_as_percent_of_the_mean_size": 16.1, "mean_absolute_difference_in_changes_between_members_as_percent_of_their_mean_size": 18.6}, "PBEsol against HSE06": {"on_each_member's_sign": {"agree": 4, "disagree": 0}, "on_each_pair's_order": {"agree": 6, "disagree": 0}, "mean_difference": -6.16, "mean_absolute_difference_as_percent_of_the_mean_size": 18.4, "mean_absolute_difference_in_changes_between_members_as_percent_of_their_mean_size": 21.7}}}]}